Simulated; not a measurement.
{"formula": "Ag2B2Se3S", "space_group": "C2", "property": "spontaneous polarisation and its reversal", "method": {"name": "r²SCAN, with a search for a non-polar structure from which the Berry phase could be followed, at 0 K", "program": "The DFT code, with our own scripts for that search", "known_error": "The error of these figures isn't known, since our tests against measurement counted no such run."}, "notes": ["Of three far references that were found, DFT was given only the two that a learned potential, PET-OMat, chose after relaxing each itself. No value here is the potential's.", "References were sought only in the crystal's primitive cell. An antipolar order that needs a larger cell wasn't tried, and could lie far lower, even below the crystal.", "The search can miss a real ferroelectric, as in our tests it did NaNO₂, which reverses by turning its groups.", "The remaining notes are on the crystal's structure and ground state.", "r²SCAN puts Cu's and Ag's filled d levels too high, so such a compound's gap is typically 0.6 to 1.1 eV too narrow, and can close."], "caution": "Some of these results are doubtful; see the notes after them.", "values": {"spontaneous_polarisation_μC_per_cm2": null, "switching_barrier_upper_bound_meV_per_atom": null, "polar_well_depth_upper_bound_meV_per_atom": null, "ideal_switching_field_upper_bound_MV_per_cm": null}, "structure": {"cell": {"a": 10.327, "b": 5.816, "c": 5.63, "beta": 120.14}, "sites": [["Ag", "4c", 0.1112, 0, 0.8799], ["B", "4c", 0.1215, 0.4686, 0.3835], ["Se", "2a", 0, 0.6316, 0], ["Se", "4c", 0.2601, 0.2323, 0.3364], ["S", "2b", 0, 0.3084, 0.5]], "relaxed_in": "r²SCAN", "starting_structure": "a guess, made by putting other elements into a known structure and scaling its cell"}, "ground_state": {"method": "r²SCAN", "program": "dft", "energy_above_hull_meV_per_atom": 64, "magnetic_order": "none"}, "notes_on_the_results": {"notes": ["This run failed a check, so its figures are only in these notes, as calculated, and aren't given as values. The non-polar structure that was found is so distant that, without a firm path to it, it says little of the polar well.", "No polarisation or barrier is given. The reference is a non-polar structure halfway to the reversed crystal, but it has no gap, or one under 0.15 eV, in r²SCAN (whose gaps are usually too narrow). Each atom is taken straight to a nearby place of its kind in the reversed copy, so routes on which a group turns far, and most on which layers slide, aren't tried.", "Relaxed with its symmetry held, the reference has space group C2/m, and came out 763 meV per atom above the crystal.", "With its own axes and origin, it has a = 12.659 Å, b = 5.445 Å, c = 6.732 Å and beta = 119.66°, with Ag at 4i (0.3781, 0, 0.9099), B at 4i (0.0931, 0, 0.3677), Se at 2a (0, 0, 0), Se at 4f (0.25, 0.25, 0.5) and S at 2c (0, 0, 0.5).", "Another reference, in space group Immm, lies 1067 meV per atom above the crystal. It gives no polarisation, since it has no gap, or one under 0.15 eV, in r²SCAN (whose gaps are usually too narrow).", "The reference lies so high that it says little of how firmly the crystal is polar, and no depth is given for the polar well.", "The search found only far references, which take a large shear, or a shift of over 1.2 Å for some atom or 0.56 Å as a root mean square. A real crystal may well not switch by so long a route.", "The remaining notes are on the crystal's structure and ground state.", "The crystal's relaxation moved far from the starting structure."]}, "run_times": {"this_property": ["The learned potential PET-OMat, screening of polarisation-switching paths (8 atoms, 3 paths): 12 s on 4 vCPUs (Intel Xeon).", "r²SCAN relaxation, 2 runs (8 atoms): 37 s (64 k-points, 22 steps) and 38 s (4×4×4 k-mesh, 15 steps) on 4 vCPUs (AMD EPYC).", "r²SCAN relaxation, 4 runs (8 atoms): from 12 s (240 k-points, 10 steps) to 30 s (480 k-points, 8 steps) on 16 vCPUs (AMD EPYC), summing to 75 s.", "r²SCAN single point (8 atoms, 480 k-points): 11 s on 16 vCPUs (AMD EPYC).", "r²SCAN single point (8 atoms, 576 k-points): 19 s on 4 vCPUs (AMD EPYC).", "Together these used 30 vCPU-minutes."]}}